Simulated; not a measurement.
{"formula": "Hf3Mo2Ga3", "space_group": "P6_3/mcm", "property": "Bader charges", "method": {"name": "r²SCAN, with Bader's analysis of the density", "program": "our DFT code", "known_error": "In our tests on over 100 crystals, our DFT code's and VASP's mean charges of an element differed by 0.01 e in the median, and by about 0.3 e at most, in perchlorates, where our DFT code's match a calculation with all the electrons."}, "notes": ["A Bader charge is not an oxidation state: in a salt it's usually smaller, and in an alloy it also counts how the atoms share the space.", "Our own script averages the atoms' charges, and gives any maximum of the density on a bond between two like atoms of a non-metal or metalloid to those atoms.", "Electrons between the atoms, as in an electride, count as an atom's unless the density has a maximum there.", "The values leave out spin–orbit coupling."], "values": {"mean_charges_e": {"Hf": 1.2, "Mo": -0.01, "Ga": -1.19}, "mean_basin_volumes_Å3": {"Hf": 16.6, "Mo": 17.3, "Ga": 18.5}}, "structure": {"cell": {"a": 7.811, "c": 5.288}, "sites": [["Hf", "6g", 0.251, 0, 0.25], ["Mo", "4d", "1/3", "2/3", 0], ["Ga", "6g", 0.6011, 0, 0.25]], "relaxed_in": "r²SCAN", "starting_structure": "a guess, made by putting other elements into another crystal's structure, and relaxing or resizing it with learned potentials"}, "ground_state": {"method": "r²SCAN", "program": "our DFT code", "energy_above_hull_meV_per_atom": 0, "magnetic_order": "none"}, "run_times": {"this_property": ["Our DFT code, r²SCAN single point with Bader charges (16 atoms, 490 k-points): 1.9 min on 4 vCPUs (Intel Xeon)."]}}